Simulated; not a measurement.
{"series": "Single impacts of H on bare Si(100), with buckled dimers (p(2×2)), after adding 13.5 F per nm², along the normal, aimed at point 1 of an evenly scattered sequence", "what_changes": "the impact's energy", "about": "These values are gathered from the members' own records, and the series may have further members that aren't given here. A pair of members is compared in the methods that have both. The methods disagree on it if two put it in opposite orders, each by more than any stated margin, and it's otherwise too close to tell if one is within that margin. Signs are counted likewise. A percentage is null where the mean size is within the margin. Agreement between methods doesn't show that they're right.", "quantities": [{"quantity": "the greatest kinetic energy of any of the slab's atoms, in eV", "methods_and_checks": ["Each value is from one trajectory of a neutral atom into a slab at rest, by Born–Oppenheimer dynamics in VASP in the functional that is named. It hasn't been checked against measurements."], "members": [{"member": "5 eV", "note": "Its own record lists a doubt.", "r²SCAN": 0.35}, {"member": "25 eV", "note": "Its own record lists a doubt.", "r²SCAN": 1.39}]}, {"quantity": "the potential energy at the step with the greatest force on the projectile, in eV", "methods_and_checks": ["Single points in VASP on structures from one r²SCAN trajectory for each member, counted from the slab at rest and the projectile far away. All the methods share those structures, and what an impact leaves is partly chance, so their agreement doesn't make a jump between members a trend. No such energy has been checked against a measurement."], "members": [{"member": "5 eV", "note": "Its own record lists a doubt.", "r²SCAN": 3.11, "r²SCAN+rVV10": 3.05, "PBEsol": 2.7, "RPBE": 3.17}, {"member": "25 eV", "note": "Its own record lists a doubt.", "r²SCAN": 14.81, "r²SCAN+rVV10": 14.79, "PBEsol": 14.63, "RPBE": 14.92}], "agreement": {"margin": 0.2, "all methods": {"on_each_member's_sign": {"agree": 2, "disagree": 0}, "on_each_pair's_order": {"agree": 1, "disagree": 0}}, "r²SCAN+rVV10 against r²SCAN": {"on_each_member's_sign": {"agree": 2, "disagree": 0}, "on_each_pair's_order": {"agree": 1, "disagree": 0}, "mean_difference": -0.04, "mean_absolute_difference_as_percent_of_the_mean_size": 0.4, "mean_absolute_difference_in_changes_between_members_as_percent_of_their_mean_size": 0.3}, "PBEsol against r²SCAN": {"on_each_member's_sign": {"agree": 2, "disagree": 0}, "on_each_pair's_order": {"agree": 1, "disagree": 0}, "mean_difference": -0.295, "mean_absolute_difference_as_percent_of_the_mean_size": 3.3, "mean_absolute_difference_in_changes_between_members_as_percent_of_their_mean_size": 2.0}, "RPBE against r²SCAN": {"on_each_member's_sign": {"agree": 2, "disagree": 0}, "on_each_pair's_order": {"agree": 1, "disagree": 0}, "mean_difference": 0.085, "mean_absolute_difference_as_percent_of_the_mean_size": 0.9, "mean_absolute_difference_in_changes_between_members_as_percent_of_their_mean_size": 0.4}}}]}